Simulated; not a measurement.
{"property": "energy of a planar fault", "host": "ZrN", "host_structure": "rock-salt", "fault": "coherent twin boundary through the anions on (1 1 1)", "series": ["The coherent twin boundary through the anions on (1 1 1) in rock-salt crystals", "Planar faults in rock-salt ZrN"], "definition": "The energy is the excess over the perfect crystal, for each unit of the fault's area. The crystal is mirrored across the boundary.", "method": "r²SCAN, with plane waves and PAW, in a periodic cell of 28 atoms with no vacuum, and two boundaries in its 37 Å. The learned potential PET-MAD relaxed 4 shaken starts, and 4 in cells doubled in the plane. r²SCAN relaxed the ideal structure, the potential's lowest and a shake of the best, with the atoms and the cell's third vector free. No atom was added or removed. The plane waves faded out smoothly about a cutoff of 510 eV, with Gaussian smearing of 0.2 eV, and energies are taken to zero width. It was relaxed on 13×13×1 k-points, and its energy is on 25×25×2. The DFT code's search for lower electronic states ran on each final structure, and included magnetic ones. PBEsol, RPBE and LDA repeated it as single points on r²SCAN's structures, at 480, 480 and 480 eV. The structures were scaled by 0.993 for PBEsol, 1.007 for RPBE and 0.987 for LDA, which brings the pure host to that functional's own volume. There is no spin–orbit coupling, and no vibration or temperature. Neighbours are listed out to 2.80 Å, or to 1.22 times the nearest one's distance if that is more.", "known_errors": "Boundaries of this sort haven't been checked against measurements. Cells half as long again moved 14 faults' energies by 1.2 mJ/m² (0.5%) on average, and at most by 9 (2.5%). A search with about three times the starts changed none of 19 boundaries drawn at random. A metal's expansion is an estimate, corrected by the finer mesh's stress and a guessed stiffness, and can differ by 0.05 Å from its relaxed structure's.", "fault_energy_mJ_per_m2": {"r2SCAN": 1022, "PBEsol": 1090, "RPBE": 955, "LDA": 1131}, "agreement": "The methods agree on the sign. They span 176, or 17% of their mean size.", "at_the_fault_r2SCAN": {"energy_for_each_cell_of_the_plane_meV": 581.1, "area_of_that_cell_ang2": 9.11, "on_the_coarser_mesh_mJ_per_m2": 1009, "expansion_along_the_normal_ang": 0.18, "nearest_inequivalent_atoms": [{"element": "N", "height_ang": -5.38, "neighbours_ang": "3 Zr at 2.296, 3 Zr at 2.303", "bader_charge_e": -1.97}, {"element": "Zr", "height_ang": -4.04, "neighbours_ang": "3 N at 2.286, 3 N at 2.303", "bader_charge_e": 1.97}, {"element": "N", "height_ang": -2.73, "neighbours_ang": "3 Zr at 2.272, 3 Zr at 2.286", "bader_charge_e": -1.99}, {"element": "Zr", "height_ang": -1.44, "neighbours_ang": "3 N at 2.272, 3 N at 2.362", "bader_charge_e": 1.94}, {"element": "N", "height_ang": 0.0, "neighbours_ang": "6 Zr at 2.362", "bader_charge_e": -1.88}]}, "starts_on_the_coarser_mesh_r2SCAN": [{"start": "the ideal structure", "atoms": 28, "energy_mJ_per_m2": 1009, "sideways_move_from_the_ideal_ang": 0.0, "ended": "as the one given"}, {"start": "the potential's lowest", "atoms": 28, "energy_mJ_per_m2": 1009, "sideways_move_from_the_ideal_ang": 0.0}, {"start": "a shake of the best", "atoms": 28, "energy_mJ_per_m2": 1009, "sideways_move_from_the_ideal_ang": 0.0}], "perfect_crystal_r2SCAN": {"space_group": "Fm-3m (225)", "unstrained_cell_to_which_the_indices_refer": {"a_ang": 4.586, "b_ang": 4.586, "c_ang": 4.586, "alpha": 90.0, "beta": 90.0, "gamma": 90.0}, "bulk_modulus_at_fixed_shape_and_sites_GPa": 262, "atoms": [{"element": "N", "neighbours_ang": "6 Zr at 2.293", "bader_charge_e": -1.98}, {"element": "Zr", "neighbours_ang": "6 N at 2.293", "bader_charge_e": 1.98}]}, "structure_r2SCAN": {"space_group": "P6_3/mmc (194)", "cell_ang": [[3.243, 0.0, 0.0], [1.621, 2.808, 0.0], [0.0, 0.0, 37.399]], "atoms_ang": ["Zr 1.621 0.936 -0.146", "N 3.243 1.872 1.179", "Zr 0.000 0.000 2.494", "N 1.621 0.936 3.824", "Zr 3.243 1.872 5.165", "N 0.000 0.000 6.476", "Zr 1.621 0.936 7.763", "N 3.243 1.872 9.203", "Zr 1.621 0.936 10.644", "N 0.000 0.000 11.931", "Zr 3.243 1.872 13.242", "N 1.621 0.936 14.583", "Zr 0.000 0.000 15.913", "N 3.243 1.872 17.228", "Zr 1.621 0.936 18.553", "N 0.000 0.000 19.879", "Zr 3.243 1.872 21.194", "N 1.621 0.936 22.523", "Zr 0.000 0.000 23.864", "N 3.243 1.872 25.176", "Zr 1.621 0.936 26.463", "N 0.000 0.000 27.903", "Zr 1.621 0.936 29.344", "N 3.243 1.872 30.631", "Zr 0.000 0.000 31.942", "N 1.621 0.936 33.283", "Zr 3.243 1.872 34.612", "N 0.000 0.000 35.928"]}, "run_times": ["r²SCAN relaxation of the perfect crystal, in the DFT code (2 atoms): 22 s on 8 vCPUs (AMD EPYC).", "a search of a boundary's structures on the learned potential PET-MAD (28 atoms): 34 s on 16 vCPUs (AMD EPYC).", "r²SCAN relaxation of a fault, with single points of it and of the perfect crystal, in the DFT code (28 atoms): 656 s on 16 vCPUs (AMD EPYC).", "PBEsol search for the perfect crystal's volume, in the DFT code (2 atoms): 23 s on 8 vCPUs (Intel Xeon).", "PBEsol single points on r²SCAN's structures, in the DFT code (28 atoms): 316 s on 16 vCPUs (Intel Xeon 6975P-C).", "RPBE search for the perfect crystal's volume, in the DFT code (2 atoms): 23 s on 8 vCPUs (Intel Xeon).", "RPBE single points on r²SCAN's structures, in the DFT code (28 atoms): 532 s on 16 vCPUs (Intel Xeon).", "LDA search for the perfect crystal's volume, in the DFT code (2 atoms): 22 s on 8 vCPUs (Intel Xeon).", "LDA single points on r²SCAN's structures, in the DFT code (28 atoms): 365 s on 16 vCPUs (AMD EPYC 9755)."]}